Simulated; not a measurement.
{"subject": "Diffusion of Zr along the coincidence interface of Cu(111) with N-terminated WC-type TaN(0001)", "series": ["Solutes and the host's own atoms diffusing along the coincidence interface of Cu(111) with N-terminated WC-type TaN(0001), in which the moving element changes", "Diffusion of Zr along interfaces of Cu (fcc), in which the liner or cap changes"], "method": "Plane-wave PAW r²SCAN, at a cutoff of 510 eV, with no spin–orbit coupling, zero-point energy, tunnelling or entropy. The periodic cell has 147 sites and one defect, 8.8 Å from its images. Its size is fixed, as are the atoms at its second interface, 14.0 Å away through the Cu and 9.9 Å on the other side. The perfect crystal's cell has 108 sites, and meshes that are about as dense. A learned potential proposed the defect's forms and the hops between them, some of several atoms at once, from 4.5 Å into the Cu, where heights are negative, to 1.0 Å beyond the interface. The guest wasn't tried on the sites of the TaN or inside that, where it may lie lower. An optimiser of ours then relaxed on r²SCAN's forces the forms that might be lowest, and the forms and saddles of the lowest routes, aiming at 0.03 eV/Å, on 6 k-points and with a Gaussian smearing of 0.25 eV. Those runs had no spin. It passed by those of the host's hops that the potential, corrected by the case's DFT results, put about 0.3 eV or more under their route's top. For some lesser hop it found only a path that stays under the route's top, and no saddle. Hops in which atoms pass from site to site in a ring round the cell were left out. Each relaxed hop was traced from end to end, in steps that move no atom by more than about 1 Å, so a short one may have no points but its ends and its top. No frequencies were calculated. Each energy is a single point on 35 k-points, with a search for lower electronic states, extrapolated from a smearing of 0.15 eV. There the program solves a few k-points and interpolates to the rest, and the search's trials take a coarser mesh. The other methods are such single points on r²SCAN's deciding structures, on 35 k-points, scaled to their own volume of Cu: PBEsol (480 eV, lengths × 0.9964) and RPBE (480 eV, lengths × 1.0269). Lengths, charges and moments are r²SCAN's. A route is a chain of hops that carries Zr on without end, at least partly along the named direction, and its migration barrier is its highest point over that defect's lowest form. A guest and its vacancy or extra atom travel together, within about half the cell's width, so routes on which they part are left out. Each activation energy counts from the lowest state in its own cell, so where the interface binds the mover it can have a higher one than the crystal and still carry more. An activation energy adds the cost of forming that defect from the lowest state of Zr in the same cell, with the host's atoms taken from or given to the perfect crystal.", "known_errors": "In random cases without a gap, a second search, twice as hard and on another potential, changed the easiest direction's value by 0.03 eV on average (2% of the mean value), and by over 0.1 eV in 4 of 32, and the other direction's by 0.02 eV on average (1% of the mean value), and by over 0.1 eV in 3 of 32. In tests, mostly of metals' grain boundaries, a new search in a cell of about twice the area changed the easiest direction's value by 0.15 eV on average (8% of the mean value), and by over 0.1 eV in 7 of 12, and the other direction's by 0.13 eV on average (6% of the mean value), and by over 0.1 eV in 3 of 11. One ordered boundary or interface at 0 K isn't a real one, which is more disordered and has many routes.", "lab_check": "This sort missed its lab check, of activation energies along wires' interfaces. Differences between liners or caps were off by 0.39 eV, or 128% of their measured size. Real liners and caps are often amorphous, and ours are crystals.", "clean_interface": {"method": "r²SCAN", "surface_cells_of_wire_and_partner": [4, 3], "angle_between_their_shortest_lattice_vectors_deg": 30.0, "wire_strain_percent": 0, "partner_principal_strains_percent": [-0.6, -0.6], "wire_thickness_A": 14.0, "partner_thickness_A": 9.9, "wire_atoms_in_a_full_layer": 12, "wire_atoms_added_at_the_interface": 0, "wires_outer_layers": [{"atoms": 12, "spacing_from_the_partners_first_layer_A": 1.65}], "pairs_across_the_interface": {"Cu-N": {"shortest_A": 1.88, "within_2.44_A": {"pairs_per_nm2": 31.6, "mean_A": 2.1}}, "Cu-Ta": {"shortest_A": 2.92, "within_3.62_A": {"pairs_per_nm2": 40.6, "mean_A": 3.34}}}, "work_of_parting_one_layer_within_the_wire_J_m2": 3.32, "found_by": "learned potentials' searches over translations and the number of the wire's atoms, with the lowest forms relaxed in r²SCAN. The orientation and termination were chosen, and the interface was kept sharp."}, "doubts": ["Some of these results are doubtful; see the notes after them."], "in_the_perfect_crystal": [{"defect": "Zr on a site", "searched": {"PET-MAD": {"starts": 5, "forms": 1}, "r²SCAN": {"forms": 1}}, "forms": [{"form": "A", "Zr": {"neighbours_A": {"Cu": [2.63, 2.63, 2.63, 2.63, 2.63, 2.63, 2.63, 2.63, 2.63, 2.64, 2.64, 2.64]}, "next_atom_beyond_those_A": 3.56, "Voronoi_volume_A3": 12.9, "from_the_nearest_Cu_site_A": 0.0, "Bader_charge_e": 1.51}, "over_the_lowest_form_eV": {"r²SCAN": 0.0}}], "lowest_form_over_the_lowest_state_of_Zr_here_eV": {"r²SCAN": 0.0, "PBEsol": 0.0, "RPBE": 0.0}}, {"defect": "Zr in place of Cu, with one Cu vacancy", "searched": {"PET-MAD": {"starts": 20, "forms": 6, "paths": 9}, "r²SCAN": {"forms": 2, "paths": 2}}, "forms": [{"form": "A", "Zr": {"neighbours_A": {"Cu": [2.57, 2.57, 2.57, 2.57, 2.64, 2.64, 2.74, 2.74, 2.74, 2.74, 2.83]}, "next_atom_beyond_those_A": 3.25, "Voronoi_volume_A3": 14.6, "from_the_nearest_Cu_site_A": 0.35, "Bader_charge_e": 1.55}, "emptiest_Cu_site_before_it_was_emptied": {"neighbours_A": {"Cu": [2.53, 2.53, 2.53, 2.53, 2.53, 2.53, 2.53, 2.53, 2.53, 2.53, 2.53, 2.53]}, "next_atom_beyond_those_A": 3.58, "Voronoi_volume_A3": 11.4}, "nearest_atom_to_that_site_now_A": 2.18, "Zr_to_that_A": 2.18, "over_the_lowest_form_eV": {"r²SCAN": 0.0}}, {"form": "B", "Zr": {"neighbours_A": {"Cu": [2.62, 2.63, 2.63, 2.63, 2.63, 2.63, 2.63, 2.64, 2.64, 2.64, 2.65, 2.65]}, "next_atom_beyond_those_A": 3.54, "Voronoi_volume_A3": 12.9, "from_the_nearest_Cu_site_A": 0.03, "Bader_charge_e": 1.51}, "emptiest_Cu_site_before_it_was_emptied": {"neighbours_A": {"Cu": [2.53, 2.53, 2.53, 2.53, 2.53, 2.53, 2.53, 2.53, 2.53, 2.53, 2.53, 2.53]}, "next_atom_beyond_those_A": 3.58, "Voronoi_volume_A3": 11.4}, "nearest_atom_to_that_site_now_A": 2.42, "Zr_to_that_A": 4.36, "over_the_lowest_form_eV": {"r²SCAN": 0.24}}], "lowest_form_over_the_lowest_state_of_Zr_here_eV": {"r²SCAN": 0.86, "PBEsol": 0.96, "RPBE": 0.81}, "main_hops": [{"hop": 1, "between_forms": ["A", "A"], "atoms_that_move_A": [["Zr", 1.84]], "Zr_at_the_top": {"neighbours_A": {"Cu": [2.49, 2.49, 2.5, 2.5, 2.8, 2.81, 2.81, 2.81]}, "next_atom_beyond_those_A": 3.27, "Voronoi_volume_A3": 15.7, "Bader_charge_e": 1.59}, "top_over_its_two_ends_eV": {"r²SCAN": [0.28, 0.28]}, "top_over_the_lowest_form_eV": {"r²SCAN": 0.28}}, {"hop": 2, "between_forms": ["A", "B"], "atoms_that_move_A": [["Cu", 2.4]], "Cu_at_the_top": {"neighbours_A": {"Cu": [2.33, 2.34, 2.35, 2.35]}, "next_atom_beyond_those_A": 2.7, "Voronoi_volume_A3": 14.4, "Bader_charge_e": -0.0}, "top_over_its_two_ends_eV": {"r²SCAN": [0.7, 0.45]}, "top_over_the_lowest_form_eV": {"r²SCAN": 0.7}}], "lowest_route_in_any_direction": {"hops_in_a_repeat": 7, "repeat_A": 2.53, "highest_hop": 2, "migration_barrier_eV": {"r²SCAN": 0.7, "PBEsol": 0.71, "RPBE": 0.58}}}, {"defect": "Zr as an interstitial, or on a site beside an interstitial Cu atom", "not_calculated": "The learned potential put this defect's forms, and any routes that it found, over 1 eV above another's."}], "at_the_interface": [{"defect": "Zr on a site", "searched": {"PET-MAD": {"starts": 20, "forms": 4}, "r²SCAN": {"forms": 1}}, "forms": [{"form": "A", "Zr": {"height_A": -0.47, "neighbours_A": {"N": [2.08, 2.09, 2.19]}, "next_atom_beyond_those_A": 2.59, "Voronoi_volume_A3": 11.6, "from_the_nearest_Cu_site_A": 0.75, "Bader_charge_e": 1.93}, "over_the_lowest_form_eV": {"r²SCAN": 0.0}}], "lowest_form_over_the_lowest_state_of_Zr_here_eV": {"r²SCAN": 0.11, "PBEsol": 0.0, "RPBE": 0.08}}, {"defect": "Zr in place of Cu, with one Cu vacancy", "searched": {"PET-MAD": {"starts": 96, "forms": 62, "paths": 298}, "r²SCAN": {"forms": 10, "paths": 7, "further_tops_looked_at": 5}}, "forms": [{"form": "A", "Zr": {"height_A": -0.47, "neighbours_A": {"N": [2.05, 2.08, 2.18]}, "next_atom_beyond_those_A": 2.54, "Voronoi_volume_A3": 12.9, "from_the_nearest_Cu_site_A": 0.75, "Bader_charge_e": 1.98}, "emptiest_Cu_site_before_it_was_emptied": {"height_A": -0.77, "neighbours_A": {"N": [2.13, 2.14]}, "next_atom_beyond_those_A": 2.48, "Voronoi_volume_A3": 10.9}, "nearest_atom_to_that_site_now_A": 2.16, "Zr_to_that_A": 2.22, "over_the_lowest_form_eV": {"r²SCAN": 0.0}}, {"form": "B", "Zr": {"height_A": -0.48, "neighbours_A": {"N": [2.05, 2.08, 2.19]}, "next_atom_beyond_those_A": 2.54, "Voronoi_volume_A3": 12.8, "from_the_nearest_Cu_site_A": 0.74, "Bader_charge_e": 1.98}, "emptiest_Cu_site_before_it_was_emptied": {"height_A": -0.77, "neighbours_A": {"N": [2.13, 2.14]}, "next_atom_beyond_those_A": 2.48, "Voronoi_volume_A3": 10.9}, "nearest_atom_to_that_site_now_A": 2.16, "Zr_to_that_A": 2.21, "over_the_lowest_form_eV": {"r²SCAN": 0.04}}, {"form": "C", "Zr": {"height_A": -0.46, "neighbours_A": {"N": [2.08, 2.09, 2.16]}, "next_atom_beyond_those_A": 2.58, "Voronoi_volume_A3": 12.0, "from_the_nearest_Cu_site_A": 0.79, "Bader_charge_e": 1.96}, "emptiest_Cu_site_before_it_was_emptied": {"height_A": -0.77, "neighbours_A": {"N": [2.13, 2.14]}, "next_atom_beyond_those_A": 2.48, "Voronoi_volume_A3": 10.9}, "nearest_atom_to_that_site_now_A": 1.92, "Zr_to_that_A": 4.73, "host_atoms_well_off_their_sites": 1, "over_the_lowest_form_eV": {"r²SCAN": 0.09}}, {"form": "D", "Zr": {"height_A": -0.47, "neighbours_A": {"N": [2.03, 2.1, 2.24]}, "next_atom_beyond_those_A": 2.63, "Voronoi_volume_A3": 12.2, "from_the_nearest_Cu_site_A": 0.69, "Bader_charge_e": 1.96}, "emptiest_Cu_site_before_it_was_emptied": {"height_A": -0.77, "neighbours_A": {"N": [2.13, 2.14]}, "next_atom_beyond_those_A": 2.48, "Voronoi_volume_A3": 10.9}, "nearest_atom_to_that_site_now_A": 1.97, "Zr_to_that_A": 2.84, "over_the_lowest_form_eV": {"r²SCAN": 0.47}}], "lowest_form_over_the_lowest_state_of_Zr_here_eV": {"r²SCAN": 0.0, "PBEsol": 0.03, "RPBE": 0.0}, "main_hops": [{"hop": 1, "between_forms": ["one that isn't listed", "one that isn't listed"], "atoms_that_move_A": [["Cu", 2.81], ["Zr", 1.49], ["Cu", 1.17], ["Cu", 1.05], ["Cu", 1.05], ["Cu", 1.0], ["Cu", 0.96], ["Cu", 0.84]], "Zr_at_the_top": {"height_A": -0.63, "neighbours_A": {"N": [2.1, 2.12, 2.27]}, "next_atom_beyond_those_A": 2.59, "Voronoi_volume_A3": 13.4, "Bader_charge_e": 2.0}, "top_over_the_lowest_form_eV": {"r²SCAN": 1.46}}, {"hop": 2, "between_forms": ["D", "A"], "atoms_that_move_A": [["Zr", 2.62], ["Cu", 1.13], ["Cu", 1.09], ["Cu", 0.93], ["Cu", 0.93], ["Cu", 0.9], ["Cu", 0.89], ["Cu", 0.89], ["Cu", 0.87], ["Cu", 0.86]], "Zr_at_the_top": {"height_A": -0.66, "neighbours_A": {"N": [2.01, 2.16]}, "next_atom_beyond_those_A": 2.51, "Voronoi_volume_A3": 14.2, "Bader_charge_e": 2.0}, "top_over_its_two_ends_eV": {"r²SCAN": [1.04, 1.51]}, "top_over_the_lowest_form_eV": {"r²SCAN": 1.51}}], "lowest_route_along_[-101]": {"highest_hop": 2, "migration_barrier_eV": {"r²SCAN": 1.51, "PBEsol": 1.5, "RPBE": 1.57}}, "lowest_route_along_[1-21]": {"highest_hop": 2, "migration_barrier_eV": {"r²SCAN": 1.51, "PBEsol": 1.5, "RPBE": 1.57}}}, {"defect": "Zr as an interstitial, or on a site beside an interstitial Cu atom", "not_calculated": "The learned potential put this defect's forms, and any routes that it found, over 1 eV above another's."}], "result": {"in the perfect crystal": {"carried_in_r²SCAN_by": "Zr in place of Cu, with one Cu vacancy", "activation_energy_eV": {"r²SCAN": 1.55, "PBEsol": 1.67, "RPBE": 1.39}}, "along [-101]": {"carried_in_r²SCAN_by": "Zr in place of Cu, with one Cu vacancy", "activation_energy_eV": {"r²SCAN": 1.51, "PBEsol": 1.53, "RPBE": 1.57}}, "along [1-21]": {"carried_in_r²SCAN_by": "Zr in place of Cu, with one Cu vacancy", "activation_energy_eV": {"r²SCAN": 1.51, "PBEsol": 1.53, "RPBE": 1.57}}, "segregation_energy_eV_negative_if_bound": {"r²SCAN": -3.2, "PBEsol": -3.01, "RPBE": -3.18}, "easiest_top_over_the_lowest_state_in_the_perfect_crystal_eV": {"r²SCAN": -1.68, "PBEsol": -1.48, "RPBE": -1.6}, "easiest_direction_less_the_perfect_crystal_eV": {"r²SCAN": -0.04, "PBEsol": -0.15, "RPBE": 0.19}, "agreement": "The methods disagree on the sign. In PBEsol the activation energy is lower along the interface. In RPBE the activation energy is higher along the interface. In r²SCAN the difference is within 0.05 eV of zero. They span 0.34 eV, or 179% of the largest.", "with_the_segregation_energy_counted": {"about": "That difference plus the segregation energy is the change in the activation energy of the flux of Zr, while it's dilute and in equilibrium with the perfect crystal. A strongly bound one soon fills its sites, and then gains less.", "easiest_direction_less_the_perfect_crystal_eV": {"r²SCAN": -3.24, "PBEsol": -3.15, "RPBE": -2.99}, "agreement": "The methods agree on the sign. In r²SCAN, PBEsol and RPBE that flux has a lower activation energy along the interface. They span 0.25 eV, or 8% of the largest."}, "log10_rates": {"about": "The common logarithm of (kT/h) exp(−E/kT), per second, with that activation energy as E. The prefactor is assumed, and entropies and correlation are left out, so it may be off by a few powers of ten.", "at_100_C": {"easiest direction": {"r²SCAN": -7.5, "PBEsol": -7.8, "RPBE": -8.3, "spread": 0.8}, "perfect crystal": {"r²SCAN": -8.0, "PBEsol": -9.7, "RPBE": -5.9, "spread": 3.8}}, "at_400_C": {"easiest direction": {"r²SCAN": 1.8, "PBEsol": 1.7, "RPBE": 1.4, "spread": 0.4}, "perfect crystal": {"r²SCAN": 1.5, "PBEsol": 0.6, "RPBE": 2.7, "spread": 2.1}}}}, "structures": {"of": "Zr in place of Cu, with one Cu vacancy, at the interface, relaxed in r²SCAN", "cell_A": [[7.5849, 4.3791, 0.0], [-7.5849, 4.3791, 0.0], [0.0, 0.0, 23.9352]], "interface_at_z_A": 11.97, "symbols": "Ta Ta Ta N N N Ta Ta Ta N N N Ta Ta Ta N N N Cu Cu Cu Cu Cu Cu Cu Cu Cu Cu Cu Cu N N N Ta Ta Ta N N N Ta Ta Ta N N N N N N Ta Ta Ta N N N Ta Ta Ta N N N N N N Ta Ta Ta N N N Ta Ta Ta N N N Cu Cu Cu Cu Cu Cu Cu Cu Cu Cu Cu Cu Cu Cu Cu Cu Cu Cu Cu Cu Cu Cu Cu Cu Cu Cu Cu Cu Cu Cu Cu Cu Cu Cu Cu Cu Cu Cu Cu Cu Cu Cu Cu Cu Cu Cu Cu Cu Cu Cu Cu Cu Cu Cu Cu Cu Cu Cu Cu Cu Cu Cu Cu Cu Cu Cu Cu Cu Cu Cu Zr", "lowest_form_A": [[-1.68, 2.92, 19.83], [3.37, 0.01, 19.83], [0.84, 1.46, 19.83], [1.68, 2.92, 20.98], [1.68, 0.0, 21.09], [-0.84, 1.46, 21.1], [-4.21, 7.3, 19.83], [0.84, 4.39, 19.83], [-1.69, 5.84, 19.83], [-0.84, 7.3, 20.98], [-0.84, 4.38, 21.09], [-3.37, 5.84, 21.1], [0.85, 7.3, 19.83], [5.9, 4.39, 19.83], [3.37, 5.84, 19.83], [4.21, 7.3, 20.98], [4.21, 4.38, 21.09], [1.68, 5.84, 21.1], [1.68, 2.92, 22.86], [2.97, 0.68, 22.65], [0.45, 0.78, 22.65], [-0.9, 2.92, 22.65], [-0.84, 7.3, 22.86], [0.45, 5.06, 22.65], [-2.08, 5.16, 22.65], [-3.43, 7.3, 22.65], [4.21, 7.3, 22.86], [5.5, 5.06, 22.65], [2.98, 5.16, 22.65], [1.63, 7.3, 22.65], [1.72, 2.82, 12.73], [1.7, -0.06, 12.78], [-0.85, 1.44, 12.79], [-1.67, 2.9, 13.99], [3.38, -0.05, 14.09], [0.82, 1.43, 14.02], [1.69, 2.9, 15.5], [1.68, -0.02, 15.52], [-0.84, 1.44, 15.5], [3.37, 2.9, 16.92], [3.37, -0.02, 16.94], [0.84, 1.44, 16.92], [1.68, 2.91, 18.34], [1.68, -0.01, 18.35], [-0.84, 1.45, 18.34], [-0.84, 7.25, 12.85], [-0.85, 4.37, 12.77], [-3.36, 5.77, 12.78], [-4.2, 7.27, 14.03], [0.85, 4.34, 14.01], [-1.68, 5.81, 14.04], [-0.84, 7.28, 15.51], [-0.84, 4.36, 15.5], [-3.37, 5.82, 15.52], [0.84, 7.28, 16.93], [0.84, 4.36, 16.92], [-1.68, 5.82, 16.93], [-0.84, 7.29, 18.34], [-0.84, 4.37, 18.34], [-3.37, 5.83, 18.35], [4.19, 7.28, 12.86], [4.18, 4.36, 12.78], [1.69, 5.82, 12.77], [0.84, 7.26, 14.04], [5.9, 4.35, 13.98], [3.37, 5.81, 14.02], [4.22, 7.27, 15.52], [4.22, 4.36, 15.5], [1.68, 5.81, 15.51], [5.9, 7.28, 16.92], [5.9, 4.36, 16.92], [3.37, 5.82, 16.93], [4.22, 7.29, 18.34], [4.22, 4.37, 18.34], [1.68, 5.83, 18.34], [2.95, 2.24, 0.84], [4.22, 0.08, 0.82], [1.68, 0.07, 0.77], [0.39, 2.26, 0.83], [-0.85, 1.59, 2.89], [-2.11, 3.78, 2.86], [0.41, 3.79, 2.86], [1.68, 1.59, 2.87], [0.42, 0.92, 4.93], [-0.86, 3.12, 4.92], [1.68, 3.12, 4.91], [2.94, 0.92, 4.93], [1.68, 0.26, 6.99], [0.4, 2.46, 6.94], [2.96, 2.46, 6.95], [4.19, 0.26, 7.0], [0.35, 3.99, 8.97], [1.66, 1.83, 8.95], [-0.81, 1.81, 9.07], [-2.15, 3.99, 9.04], [1.58, 3.51, 10.89], [-0.89, 3.31, 11.11], [0.42, 6.61, 0.84], [1.7, 4.46, 0.82], [-0.85, 4.45, 0.77], [-2.13, 6.64, 0.84], [-3.38, 5.97, 2.89], [-4.63, 8.16, 2.86], [-2.11, 8.17, 2.86], [-0.86, 5.97, 2.87], [-2.13, 5.31, 4.93], [-3.37, 7.5, 4.92], [-0.84, 7.5, 4.93], [0.41, 5.31, 4.93], [-0.88, 4.65, 6.96], [-2.11, 6.83, 6.98], [0.42, 6.82, 7.02], [1.67, 4.65, 6.97], [-2.06, 8.36, 9.0], [-0.85, 6.15, 9.07], [-3.4, 6.19, 9.07], [-4.63, 8.36, 8.99], [-0.85, 7.63, 11.0], [0.33, 5.47, 11.26], [-2.2, 5.51, 11.13], [-3.32, 7.88, 11.01], [5.48, 6.62, 0.84], [6.76, 4.46, 0.82], [4.21, 4.45, 0.77], [2.92, 6.64, 0.84], [1.68, 5.97, 2.9], [0.43, 8.16, 2.87], [2.94, 8.16, 2.88], [4.21, 5.97, 2.88], [2.95, 5.3, 4.93], [1.68, 7.49, 4.96], [4.2, 7.49, 4.94], [5.48, 5.31, 4.93], [4.22, 4.64, 6.97], [2.95, 6.81, 7.03], [5.47, 6.83, 7.0], [6.76, 4.65, 6.98], [2.92, 8.35, 9.08], [4.24, 6.11, 9.1], [1.68, 6.13, 9.13], [0.44, 8.39, 9.08], [4.21, 7.6, 11.0], [5.76, 5.47, 11.14], [2.98, 5.52, 11.23], [1.6, 7.55, 11.12], [2.6, 1.26, 11.49]], "top_of_the_easiest_route_A": [[-1.68, 2.92, 19.83], [3.37, 0.01, 19.83], [0.84, 1.46, 19.83], [1.68, 2.92, 20.98], [1.68, 0.0, 21.09], [-0.84, 1.46, 21.1], [-4.21, 7.3, 19.83], [0.84, 4.39, 19.83], [-1.69, 5.84, 19.83], [-0.84, 7.3, 20.98], [-0.84, 4.38, 21.09], [-3.37, 5.84, 21.1], [0.85, 7.3, 19.83], [5.9, 4.39, 19.83], [3.37, 5.84, 19.83], [4.21, 7.3, 20.98], [4.21, 4.38, 21.09], [1.68, 5.84, 21.1], [1.68, 2.92, 22.86], [2.97, 0.68, 22.65], [0.45, 0.78, 22.65], [-0.9, 2.92, 22.65], [-0.84, 7.3, 22.86], [0.45, 5.06, 22.65], [-2.08, 5.16, 22.65], [-3.43, 7.3, 22.65], [4.21, 7.3, 22.86], [5.5, 5.06, 22.65], [2.98, 5.16, 22.65], [1.63, 7.3, 22.65], [1.65, 2.92, 12.86], [1.62, 0.05, 12.82], [-0.85, 1.46, 12.77], [-1.72, 2.92, 14.01], [3.34, 0.02, 14.09], [0.8, 1.48, 14.07], [1.67, 2.93, 15.51], [1.65, 0.01, 15.53], [-0.87, 1.47, 15.51], [3.36, 2.93, 16.92], [3.36, 0.01, 16.94], [0.83, 1.47, 16.94], [1.68, 2.93, 18.34], [1.68, 0.0, 18.35], [-0.86, 1.47, 18.35], [-0.86, 7.32, 12.85], [-0.88, 4.39, 12.78], [-3.43, 5.77, 12.74], [-4.24, 7.3, 13.99], [0.81, 4.39, 14.01], [-1.72, 5.84, 14.0], [-0.87, 7.3, 15.51], [-0.87, 4.38, 15.5], [-3.39, 5.85, 15.51], [0.82, 7.3, 16.93], [0.83, 4.39, 16.92], [-1.7, 5.84, 16.92], [-0.85, 7.3, 18.34], [-0.85, 4.38, 18.34], [-3.38, 5.85, 18.35], [4.14, 7.36, 12.75], [4.22, 4.4, 12.76], [1.66, 5.86, 12.76], [0.82, 7.3, 14.03], [5.87, 4.39, 14.03], [3.34, 5.85, 14.0], [4.2, 7.3, 15.5], [4.19, 4.39, 15.5], [1.66, 5.84, 15.5], [5.88, 7.31, 16.92], [5.88, 4.38, 16.93], [3.36, 5.84, 16.92], [4.2, 7.3, 18.34], [4.2, 4.38, 18.34], [1.68, 5.84, 18.34], [3.0, 2.15, 0.82], [4.28, 0.0, 0.83], [1.74, -0.02, 0.77], [0.45, 2.18, 0.84], [-0.74, 1.42, 2.9], [-1.99, 3.62, 2.85], [0.53, 3.62, 2.88], [1.78, 1.42, 2.88], [0.56, 0.68, 4.96], [-0.68, 2.88, 4.94], [1.84, 2.86, 4.95], [3.1, 0.68, 4.92], [1.88, -0.06, 6.97], [0.61, 2.12, 7.04], [3.15, 2.1, 7.01], [4.46, -0.04, 6.9], [0.68, 3.6, 9.07], [1.94, 1.33, 9.11], [-0.64, 1.41, 9.18], [-1.81, 3.62, 8.99], [1.96, 2.84, 11.0], [-0.41, 3.08, 11.28], [0.48, 6.53, 0.82], [1.76, 4.38, 0.84], [-0.79, 4.36, 0.77], [-2.08, 6.56, 0.84], [-3.27, 5.8, 2.89], [-4.53, 7.98, 2.86], [-2.01, 7.99, 2.88], [-0.73, 5.8, 2.87], [-1.92, 5.07, 4.9], [-3.21, 7.23, 4.94], [-0.68, 7.26, 4.95], [0.59, 5.07, 4.94], [-0.6, 4.33, 6.97], [-1.89, 6.5, 7.02], [0.65, 6.52, 7.01], [1.9, 4.3, 7.0], [-1.88, 7.9, 9.11], [-0.55, 5.77, 9.06], [-3.14, 5.7, 9.09], [-4.38, 7.93, 9.05], [-0.48, 7.21, 11.02], [0.88, 5.2, 11.12], [-1.81, 5.06, 11.12], [-3.26, 6.98, 11.17], [5.54, 6.53, 0.82], [6.81, 4.38, 0.84], [4.26, 4.36, 0.77], [2.98, 6.55, 0.83], [1.79, 5.8, 2.88], [0.53, 8.0, 2.87], [3.05, 8.0, 2.86], [4.32, 5.79, 2.86], [3.11, 5.03, 4.9], [1.84, 7.25, 4.92], [4.38, 7.24, 4.89], [5.63, 5.05, 4.94], [4.42, 4.28, 6.98], [3.17, 6.45, 6.89], [5.69, 6.5, 6.99], [6.94, 4.32, 7.05], [3.29, 7.88, 8.8], [4.48, 5.7, 8.99], [1.99, 5.81, 9.07], [0.72, 7.99, 9.11], [4.93, 6.97, 10.94], [5.71, 4.75, 11.27], [3.3, 5.05, 11.1], [0.5, 9.59, 11.22], [2.82, -0.5, 11.31]]}, "notes_on_the_results": {"doubts": ["For Zr on a site, at the interface: in its lowest form the two sides have sheared by 0.4 Å, which one defect couldn't do to a wide interface, so its energy depends on the cell's coverage.", "For Zr in place of Cu, with one Cu vacancy, at the interface: its highest hop along [-101] moves 10 atoms at once, by 11.1 Å in all, in a cell only 8.8 Å wide, so its barrier may depend on that width.", "For Zr in place of Cu, with one Cu vacancy, at the interface: its highest hop along [1-21] moves 10 atoms at once, by 11.1 Å in all, in a cell only 8.8 Å wide, so its barrier may depend on that width."]}, "run_times": ["search for forms and paths on the learned potential PET-MAD, 21 runs (107 to 147 atoms): 2 to 7,340 s each on 8 vCPUs (AMD EPYC, Intel Xeon).", "search for forms and paths on the learned potential PET-MAD, 2 runs (146 to 148 atoms): 2,166 to 2,976 s each on 16 vCPUs (AMD EPYC, Intel Xeon).", "force constants on the learned potential PET-MAD, from which DFT's optimiser starts, 16 runs (146 to 147 atoms): 43 to 116 s each on 8 vCPUs (AMD EPYC, Intel Xeon).", "r²SCAN relaxations of forms, paths and saddles in the DFT code, 19 runs (146 to 147 atoms): 19 to 142 s each on one H100.", "r²SCAN single point, with a search for lower electronic states, in the DFT code, 7 runs (107 to 147 atoms): 446 to 2,226 s each on 16 vCPUs (AMD EPYC, AMD EPYC 9755, Intel Xeon).", "PBEsol stresses of the perfect crystal, for its lattice, in the DFT code (1 atoms): 4 s on 16 vCPUs (AMD EPYC).", "PBEsol single point, with a search for lower electronic states, in the DFT code, 5 runs (107 to 147 atoms): 253 to 923 s each on 16 vCPUs (AMD EPYC, AMD EPYC 9755, Intel Xeon 6975P-C).", "RPBE stresses of the perfect crystal, for its lattice, in the DFT code (1 atoms): 5 s on 16 vCPUs (AMD EPYC).", "RPBE single point, with a search for lower electronic states, in the DFT code, 5 runs (107 to 147 atoms): 441 to 868 s each on 16 vCPUs (AMD EPYC, AMD EPYC 9755, Intel Xeon 6975P-C).", "r²SCAN relaxations of forms, paths and saddles in the DFT code, in which at least one calculation stopped for want of memory, 3 runs: 998 to 2,765 s each on 8 vCPUs (AMD EPYC 9755).", "r²SCAN relaxations of forms, paths and saddles in the DFT code, 7 runs (107 to 146 atoms): 104 to 2,253 s each on 8 vCPUs (AMD EPYC, AMD EPYC 9755).", "r²SCAN single point, with a search for lower electronic states, in the DFT code, 7 runs (108 to 146 atoms): 42 to 92 s each on one H100.", "PBEsol single point, with a search for lower electronic states, in the DFT code, 5 runs (108 to 146 atoms): 26 to 37 s each on one H100.", "RPBE single point, with a search for lower electronic states, in the DFT code, 5 runs (108 to 146 atoms): 26 to 38 s each on one H100."]}